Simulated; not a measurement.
{"formula": "Ta3NbZn8", "space_group": "P3m1", "property": "plasma frequency and Fermi velocity", "method": {"name": "r²SCAN", "program": "The DFT code and BoltzTraP2 26.3.1", "known_error": "In our tests on 28 metals, its plasma frequencies missed the measured ones by 13% in the median and were mostly too high, most of all in the magnets Fe and FeSn, at 1.7 and 2.6 times the measured."}, "notes": ["BoltzTraP2 interpolated the bands from 348 irreducible k-points. The sums over the Fermi surface are at 300 K, without spin–orbit coupling. The plasma frequency is Drude's, unscreened. All electrons are taken to have one mean free path λ, which isn't calculated. Correlations that make electrons heavier are left out."], "values": {"plasma_frequency_eV": 2.58, "rms_fermi_velocity_1e5_m_per_s": 3.34, "resistivity_times_mean_free_path_1e-16_ohm_m2": 28.8, "lowest_plasma_frequency_eV": 2.39, "highest_plasma_frequency_eV": 2.91, "resistivity_times_mean_free_path_along_best_axis_1e-16_ohm_m2": 22.9, "resistivity_times_mean_free_path_along_worst_axis_1e-16_ohm_m2": 33.1}, "structure": {"cell": {"a": 5.014, "c": 8.043}, "sites": [["Ta", "1a", 0, 0, 0], ["Ta", "1a", 0, 0, 0.3634], ["Ta", "1b", "1/3", "2/3", 0.4999], ["Nb", "1b", "1/3", "2/3", 0.8638], ["Zn", "1c", "2/3", "1/3", 0.4315], ["Zn", "1c", "2/3", "1/3", 0.9317], ["Zn", "3d", 0.4943, 0.5057, 0.1818], ["Zn", "3d", 0.8391, 0.1609, 0.6813]], "relaxed_in": "r²SCAN", "starting_structure": "a guess, made by putting other elements into another crystal's structure, and relaxing or resizing it with learned potentials"}, "ground_state": {"method": "r²SCAN", "program": "dft", "energy_above_hull_meV_per_atom": 1, "magnetic_order": "none"}, "notes_on_the_results": {"notes": ["The plasma frequency is 2.39 eV in the ab plane and 2.91 along c, with a root mean square of 2.58. On their own k-mesh, these sums have 0.33 states per eV and atom at the Fermi level.", "The resistivity times λ is 33.1 × 10⁻¹⁶ Ω m² in the ab plane and 22.9 along c, with a harmonic mean of 28.8."]}, "run_times": {"this_property": ["r²SCAN single point with band energies (12 atoms, 288 k-points, bands at 54 k-points): 28 s on 4 vCPUs (AMD EPYC).", "r²SCAN single point with band energies, 4 runs (12 atoms, 288 k-points): from 15 s (bands at 147 k-points) to 33 s (bands at 320 k-points) on 16 vCPUs (AMD EPYC), summing to 1.7 min.", "BoltzTraP2, band interpolation and Boltzmann transport, 3 runs (12 atoms, 8 bands): from 4 s (54 irreducible k-points) to 4 s (348 irreducible k-points) on 4 vCPUs (AMD EPYC), summing to 12 s.", "Together these used 30 vCPU-minutes."]}}